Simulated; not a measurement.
{"subject": "Diffusion of Si in place of Rh, with one Rh vacancy, along the Σ3 (112)[1-10] symmetric tilt boundary of RhAl (CsCl type)", "series": ["Vacancies, alone or with a guest, diffusing along the Σ3 (112)[1-10] symmetric tilt boundary of RhAl (CsCl type), in which the moving element changes", "Diffusion of Si in place of Rh, with one Rh vacancy, along grain boundaries of RhAl (CsCl type), in which the boundary changes"], "method": "Plane-wave PAW r²SCAN, at a cutoff of 450 eV, with no spin–orbit coupling, zero-point energy, tunnelling or entropy. The periodic cell has 192 sites and one defect, 9.9 Å from its images. Its size is fixed, as are the atoms at its second boundary, 14.8 Å away. The perfect crystal's cell has 128 sites, and meshes that are about as dense. A learned potential proposed the defect's forms and the hops between them, some of several atoms at once, within about 4.5 Å of the boundary. An optimiser of ours then relaxed on r²SCAN's forces the forms that might be lowest, and the forms and saddles of the lowest routes, aiming at 0.03 eV/Å, on 4 k-points and with a Gaussian smearing of 0.25 eV. Those runs had no spin. It passed by those of the host's hops that the potential, corrected by the case's DFT results, put about 0.3 eV or more under their route's top. Hops in which atoms pass from site to site in a ring round the cell, or that take an antisite about half its width from the rest of the defect, were left out. Each relaxed hop was traced from end to end, in steps that move no atom by more than about 1 Å, so a short one may have no points but its ends and its top. No frequencies were calculated. Each energy is a single point on 22 k-points, with a search for lower electronic states, extrapolated from a smearing of 0.15 eV. There the program solves a few k-points and interpolates to the rest, and the search's trials take a coarser mesh. The other methods are such single points on r²SCAN's deciding structures, on 22 k-points, scaled to their own volume of RhAl: PBEsol (360 eV, lengths × 0.9977) and RPBE (360 eV, lengths × 1.0142). Lengths, charges and moments are r²SCAN's. A route is a chain of hops that carries Si on without end, at least partly along the named direction, and its migration barrier is its highest point over that defect's lowest form. A guest and its vacancy or extra atom travel together, within about half the cell's width, so routes on which they part are left out. Of the host's atoms only Rh was sent from site to site, so forms and routes with antisites weren't sought, though any that turned up count. They could raise or lower the barrier. Each migration barrier counts from the lowest state in its own cell, so where the boundary binds the mover it can have a higher one than the crystal and still carry more.", "known_errors": "In random cases without a gap, a second search, twice as hard and on another potential, changed the easiest direction's value by 0.03 eV on average (2% of the mean value), and by over 0.1 eV in 4 of 32, and the other direction's by 0.02 eV on average (1% of the mean value), and by over 0.1 eV in 3 of 32. In tests, mostly of metals' grain boundaries, a new search in a cell of about twice the area changed the easiest direction's value by 0.15 eV on average (8% of the mean value), and by over 0.1 eV in 7 of 12, and the other direction's by 0.13 eV on average (6% of the mean value), and by over 0.1 eV in 3 of 11. One ordered boundary or interface at 0 K isn't a real one, which is more disordered and has many routes. ", "lab_check": "Too few measurements could be compared to pass or fail our migration barriers in conducting compounds. The mean error of r²SCAN was 1.56 eV for 3 loosely measured activation energies of guests in films of TiN (205% of their size, with all of ours too high). Such measurements disagree widely, and a film may have open gaps between its grains.", "clean_boundary": {"method": "r²SCAN", "crystal": "CsCl type", "sigma": 3, "disorientation_deg": 60.0, "energy_J_m2": 0.646, "excess_volume_A": 0.18, "work_of_separation_J_m2": 3.93, "roomiest_hole_radius_A": 1.9, "roomiest_hole_radius_in_the_bulk_A": 1.67, "repeat_in_coincidence_cells": 1, "found_by": "A search of 1,212 trials on interatomic potentials, ranked by the learned PET-MAD, varied the grains' slide, the boundary's number of atoms and its repeat, at the crystal's composition. r²SCAN relaxed the lowest candidates, and this is the lowest of those that ended soundly, or the simplest that ties with it."}, "doubts": ["Some of these results are doubtful; see the notes after them."], "in_the_perfect_crystal": [{"defect": "Si in place of Rh, with one Rh vacancy", "searched": {"PET-MAD": {"starts": 20, "forms": 4, "paths": 14}, "r²SCAN": {"forms": 4, "paths": 2}}, "forms": [{"form": "A", "Si": {"neighbours_A": {"Al": [2.61, 2.61, 2.61, 2.61, 2.62, 2.62, 2.63, 2.63], "Rh": [2.81, 2.94, 2.94, 2.94, 2.95]}, "next_atom_beyond_those_A": 4.18, "Voronoi_volume_A3": 13.7, "from_the_nearest_Rh_site_A": 0.04, "Bader_charge_e": -1.51}, "emptiest_Rh_site_before_it_was_emptied": {"neighbours_A": {"Al": [2.58, 2.58, 2.58, 2.58, 2.58, 2.58, 2.58, 2.58], "Rh": [2.98, 2.98, 2.98, 2.98, 2.98, 2.98]}, "next_atom_beyond_those_A": 4.21, "Voronoi_volume_A3": 13.2}, "nearest_atom_to_that_site_now_A": 2.49, "Si_to_that_A": 3.02, "over_the_lowest_form_eV": {"r²SCAN": 0.0}}, {"form": "B", "Si": {"neighbours_A": {"Al": [2.56, 2.56, 2.56, 2.6, 2.7, 2.7, 2.7, 2.87], "Rh": [2.65, 2.65, 2.66, 3.3, 3.3, 3.3]}, "next_atom_beyond_those_A": 3.91, "Voronoi_volume_A3": 13.6, "from_the_nearest_Rh_site_A": 0.41, "Bader_charge_e": -1.01}, "emptiest_Rh_site_before_it_was_emptied": {"neighbours_A": {"Al": [2.58, 2.58, 2.58, 2.58, 2.58, 2.58, 2.58, 2.58], "Rh": [2.98, 2.98, 2.98, 2.98, 2.98, 2.98]}, "next_atom_beyond_those_A": 4.21, "Voronoi_volume_A3": 13.2}, "nearest_atom_to_that_site_now_A": 2.15, "Si_to_that_A": 4.75, "over_the_lowest_form_eV": {"r²SCAN": 0.03}}, {"form": "C", "Si": {"neighbours_A": {"Al": [2.54, 2.55, 2.62, 2.62, 2.62, 2.63, 2.72, 2.72], "Rh": [2.74, 2.75, 2.93, 2.94, 3.2, 3.21]}, "next_atom_beyond_those_A": 4.1, "Voronoi_volume_A3": 13.6, "from_the_nearest_Rh_site_A": 0.23, "Bader_charge_e": -1.15}, "emptiest_Rh_site_before_it_was_emptied": {"neighbours_A": {"Al": [2.58, 2.58, 2.58, 2.58, 2.58, 2.58, 2.58, 2.58], "Rh": [2.98, 2.98, 2.98, 2.98, 2.98, 2.98]}, "next_atom_beyond_those_A": 4.21, "Voronoi_volume_A3": 13.2}, "nearest_atom_to_that_site_now_A": 2.42, "Si_to_that_A": 3.98, "over_the_lowest_form_eV": {"r²SCAN": 0.1}}], "main_hops": [{"hop": 1, "between_forms": ["A", "A"], "atoms_that_move_A": [["Si", 3.06]], "Si_at_the_top": {"neighbours_A": {"Al": [2.26, 2.27, 2.44, 2.44], "Rh": [2.86, 2.86]}, "next_atom_beyond_those_A": 3.37, "Voronoi_volume_A3": 16.6, "Bader_charge_e": -1.55}, "top_over_its_two_ends_eV": {"r²SCAN": [2.43, 2.43]}, "top_over_the_lowest_form_eV": {"r²SCAN": 2.43}}, {"hop": 2, "between_forms": ["A", "C"], "atoms_that_move_A": [["Rh", 3.01]], "Rh_at_the_top": {"neighbours_A": {"Al": [2.32, 2.32, 2.33, 2.33]}, "next_atom_beyond_those_A": 3.28, "Voronoi_volume_A3": 16.9, "Bader_charge_e": -1.74}, "top_over_its_two_ends_eV": {"r²SCAN": [3.54, 3.44]}, "top_over_the_lowest_form_eV": {"r²SCAN": 3.54}}], "lowest_route_in_any_direction": {"hops_in_a_repeat": 5, "repeat_A": 2.98, "highest_hop": 2}}], "at_the_boundary": [{"defect": "Si in place of Rh, with one Rh vacancy", "searched": {"PET-MAD": {"starts": 76, "forms": 99, "paths": 361}, "r²SCAN": {"forms": 24, "paths": 18, "further_tops_looked_at": 9}}, "forms": [{"form": "A", "Si": {"height_A": 1.33, "neighbours_A": {"Rh": [2.4, 2.45, 2.46, 2.61, 2.62], "Al": [2.65, 2.69, 2.7, 2.96]}, "next_atom_beyond_those_A": 3.31, "Voronoi_volume_A3": 15.1, "from_the_nearest_Rh_site_A": 2.09, "Bader_charge_e": 0.27}, "antisites": ["Al on Rh, 5.2 Å from the empty site", "Si on Al, 2.6 Å from the empty site"], "element_of_the_empty_site": "Rh", "emptiest_Rh_site_before_it_was_emptied": {"height_A": 1.37, "neighbours_A": {"Al": [2.5, 2.53, 2.53, 2.56, 2.6, 2.66, 2.66], "Rh": [2.75, 2.95, 2.95, 2.97, 3.03, 3.03]}, "next_atom_beyond_those_A": 3.73, "Voronoi_volume_A3": 13.7}, "nearest_atom_to_that_site_now_A": 0.2, "Si_to_that_A": 3.07, "host_atoms_well_off_their_sites": 1, "over_the_lowest_form_eV": {"r²SCAN": 0.0}}, {"form": "B", "Si": {"height_A": 0.02, "neighbours_A": {"Rh": [2.43, 2.54, 2.54, 2.54, 2.57, 2.7], "Al": [2.66, 2.93, 2.94, 3.02, 3.02]}, "next_atom_beyond_those_A": 3.14, "Voronoi_volume_A3": 14.7, "from_the_nearest_Rh_site_A": 2.53, "Bader_charge_e": 0.37}, "antisites": ["Al on Rh, 4.2 Å from the empty site", "Si on Al, 2.7 Å from the empty site"], "element_of_the_empty_site": "Rh", "emptiest_Rh_site_before_it_was_emptied": {"height_A": 1.37, "neighbours_A": {"Al": [2.5, 2.53, 2.53, 2.56, 2.6, 2.66, 2.66], "Rh": [2.75, 2.95, 2.95, 2.97, 3.03, 3.03]}, "next_atom_beyond_those_A": 3.73, "Voronoi_volume_A3": 13.7}, "nearest_atom_to_that_site_now_A": 0.17, "Si_to_that_A": 2.78, "host_atoms_well_off_their_sites": 1, "over_the_lowest_form_eV": {"r²SCAN": 0.29}}, {"form": "C", "Si": {"height_A": 0.01, "neighbours_A": {"Rh": [2.47, 2.47], "Al": [2.56, 2.57, 2.65, 2.65]}, "next_atom_beyond_those_A": 3.13, "Voronoi_volume_A3": 16.6, "from_the_nearest_Rh_site_A": 1.41, "Bader_charge_e": -0.8}, "emptiest_Rh_site_before_it_was_emptied": {"height_A": 1.37, "neighbours_A": {"Al": [2.5, 2.53, 2.53, 2.56, 2.6, 2.66, 2.66], "Rh": [2.75, 2.95, 2.95, 2.97, 3.03, 3.03]}, "next_atom_beyond_those_A": 3.73, "Voronoi_volume_A3": 13.7}, "nearest_atom_to_that_site_now_A": 1.43, "Si_to_that_A": 1.43, "over_the_lowest_form_eV": {"r²SCAN": 0.33}}, {"form": "D", "Si": {"height_A": 1.07, "neighbours_A": {"Rh": [2.36, 2.69, 2.7, 2.98], "Al": [2.55, 2.63, 2.67, 2.71, 2.75, 2.84, 2.86]}, "next_atom_beyond_those_A": 3.2, "Voronoi_volume_A3": 14.1, "from_the_nearest_Rh_site_A": 0.43, "Bader_charge_e": -0.61}, "emptiest_Rh_site_before_it_was_emptied": {"height_A": 2.51, "neighbours_A": {"Al": [2.56, 2.56, 2.57, 2.57, 2.59, 2.59, 2.59, 2.65], "Rh": [2.95, 2.95, 2.98, 2.98, 3.0, 3.05]}, "next_atom_beyond_those_A": 4.19, "Voronoi_volume_A3": 13.3}, "nearest_atom_to_that_site_now_A": 2.3, "Si_to_that_A": 4.02, "over_the_lowest_form_eV": {"r²SCAN": 0.69}}, {"form": "E", "Si": {"height_A": 1.1, "neighbours_A": {"Rh": [2.37, 2.82, 2.84, 3.07, 3.07, 3.08], "Al": [2.59, 2.66, 2.66, 2.69, 2.7, 2.75, 2.76]}, "next_atom_beyond_those_A": 3.56, "Voronoi_volume_A3": 14.1, "from_the_nearest_Rh_site_A": 0.29, "Bader_charge_e": -0.74}, "emptiest_Rh_site_before_it_was_emptied": {"height_A": 2.51, "neighbours_A": {"Al": [2.56, 2.56, 2.57, 2.57, 2.59, 2.59, 2.59, 2.65], "Rh": [2.95, 2.95, 2.98, 2.98, 3.0, 3.05]}, "next_atom_beyond_those_A": 4.19, "Voronoi_volume_A3": 13.3}, "nearest_atom_to_that_site_now_A": 2.42, "Si_to_that_A": 5.34, "over_the_lowest_form_eV": {"r²SCAN": 0.81}}, {"form": "F", "Si": {"height_A": 1.27, "neighbours_A": {"Rh": [2.45, 2.47, 2.5, 2.51, 2.56, 2.59], "Al": [2.6, 2.62, 2.83, 3.01, 3.04]}, "next_atom_beyond_those_A": 3.17, "Voronoi_volume_A3": 13.1, "from_the_nearest_Rh_site_A": 2.44, "Bader_charge_e": 0.27}, "antisites": ["Al on Rh, 5.6 Å from the empty site", "Si on Al, 3.7 Å from the empty site"], "element_of_the_empty_site": "Rh", "emptiest_Rh_site_before_it_was_emptied": {"height_A": 2.51, "neighbours_A": {"Al": [2.56, 2.56, 2.57, 2.57, 2.59, 2.59, 2.59, 2.65], "Rh": [2.95, 2.95, 2.98, 2.98, 3.0, 3.05]}, "next_atom_beyond_those_A": 4.19, "Voronoi_volume_A3": 13.3}, "nearest_atom_to_that_site_now_A": 0.17, "Si_to_that_A": 2.72, "host_atoms_well_off_their_sites": 1, "over_the_lowest_form_eV": {"r²SCAN": 1.28}}, {"form": "G", "Si": {"height_A": 1.21, "neighbours_A": {"Rh": [2.41, 2.77, 2.83, 3.06, 3.11], "Al": [2.67, 2.67, 2.67, 2.68, 2.69, 2.69, 2.7]}, "next_atom_beyond_those_A": 3.54, "Voronoi_volume_A3": 14.4, "from_the_nearest_Rh_site_A": 0.21, "Bader_charge_e": -0.87}, "emptiest_Rh_site_before_it_was_emptied": {"height_A": 0.0, "neighbours_A": {"Al": [2.57, 2.59, 2.62, 2.62, 2.64, 2.64, 2.64, 2.64], "Rh": [3.03, 3.03, 3.03, 3.03, 3.05, 3.05]}, "next_atom_beyond_those_A": 4.21, "Voronoi_volume_A3": 14.0}, "nearest_atom_to_that_site_now_A": 2.52, "Si_to_that_A": 3.05, "over_the_lowest_form_eV": {"r²SCAN": 1.32}}, {"form": "H", "Si": {"height_A": 0.08, "neighbours_A": {"Rh": [2.5, 2.53, 2.54, 2.55, 2.59, 2.6], "Al": [2.73, 2.92, 2.96, 2.99]}, "next_atom_beyond_those_A": 3.15, "Voronoi_volume_A3": 15.4, "from_the_nearest_Rh_site_A": 2.49, "Bader_charge_e": 0.38}, "antisites": ["Al on Rh, 3.0 Å from the empty site", "Si on Al, 2.6 Å from the empty site"], "element_of_the_empty_site": "Rh", "emptiest_Rh_site_before_it_was_emptied": {"height_A": 1.37, "neighbours_A": {"Al": [2.5, 2.53, 2.53, 2.56, 2.6, 2.66, 2.66], "Rh": [2.75, 2.95, 2.95, 2.97, 3.03, 3.03]}, "next_atom_beyond_those_A": 3.73, "Voronoi_volume_A3": 13.7}, "nearest_atom_to_that_site_now_A": 0.16, "Si_to_that_A": 2.8, "host_atoms_well_off_their_sites": 1, "over_the_lowest_form_eV": {"r²SCAN": 1.4}}], "main_hops": [{"hop": 1, "between_forms": ["B", "H"], "atoms_that_move_A": [["Rh", 3.0]], "Rh_at_the_top": {"height_A": 0.83, "neighbours_A": {"Al": [2.28, 2.38], "Si": [2.35]}, "next_atom_beyond_those_A": 2.73, "Voronoi_volume_A3": 17.4, "Bader_charge_e": -1.56}, "top_over_its_two_ends_eV": {"r²SCAN": [2.79, 1.68]}, "top_over_the_lowest_form_eV": {"r²SCAN": 3.08}}, {"hop": 2, "between_forms": ["G", "C"], "atoms_that_move_A": [["Rh", 2.91], ["Si", 1.32]], "Si_at_the_top": {"height_A": 1.42, "neighbours_A": {"Rh": [2.3, 2.63, 2.73, 2.94], "Al": [2.55, 2.6, 2.63, 2.66, 2.76, 2.77, 2.83]}, "next_atom_beyond_those_A": 3.23, "Voronoi_volume_A3": 13.9, "Bader_charge_e": -0.6}, "top_over_its_two_ends_eV": {"r²SCAN": [1.76, 2.75]}, "top_over_the_lowest_form_eV": {"r²SCAN": 3.08}}, {"hop": 3, "between_forms": ["E", "F"], "atoms_that_move_A": [["Si", 3.33], ["Al", 2.32]], "Si_at_the_top": {"height_A": 0.45, "neighbours_A": {"Rh": [2.14, 2.2, 2.42], "Al": [2.38, 2.56, 2.69]}, "next_atom_beyond_those_A": 2.87, "Voronoi_volume_A3": 14.4, "Bader_charge_e": 0.47}, "top_over_its_two_ends_eV": {"r²SCAN": [2.32, 1.84]}, "top_over_the_lowest_form_eV": {"r²SCAN": 3.13}}, {"hop": 4, "between_forms": ["G", "D"], "atoms_that_move_A": [["Rh", 3.0]], "Rh_at_the_top": {"height_A": 1.1, "neighbours_A": {"Al": [2.31, 2.34, 2.42, 2.42]}, "next_atom_beyond_those_A": 2.99, "Voronoi_volume_A3": 17.1, "Bader_charge_e": -2.0}, "top_over_its_two_ends_eV": {"r²SCAN": [2.58, 3.2]}, "top_over_the_lowest_form_eV": {"r²SCAN": 3.9}}], "lowest_route_along_[1-10]": {"hops_in_a_repeat": 9, "repeat_A": {"[1-10]": 4.21, "[11-1]": 0.0}, "highest_hop": 2, "migration_barrier_eV": {"r²SCAN": 3.08, "PBEsol": 2.99, "RPBE": 2.69}}, "lowest_route_along_[11-1]": {"highest_hop": 4, "migration_barrier_eV": {"r²SCAN": 3.9, "PBEsol": 3.74, "RPBE": 3.3}}}], "result": {"along [1-10]": {"migration_barrier_eV": {"r²SCAN": 3.08, "PBEsol": 2.99, "RPBE": 2.69}}, "along [11-1]": {"migration_barrier_eV": {"r²SCAN": 3.9, "PBEsol": 3.74, "RPBE": 3.3}}, "segregation_energy_eV_negative_if_bound": {"r²SCAN": -1.77, "PBEsol": -1.62, "RPBE": -1.46}, "easiest_top_over_the_lowest_state_in_the_perfect_crystal_eV": {"r²SCAN": 1.31, "PBEsol": 1.37, "RPBE": 1.23}, "with_the_segregation_energy_counted": {"about": "That difference plus the segregation energy is the change in the activation energy of the flux that this defect carries, while it's dilute and in equilibrium with the perfect crystal. A strongly bound one soon fills its sites, and then gains less. Another defect may carry more."}, "log10_rates": {"about": "The common logarithm of (kT/h) exp(−E/kT), per second, with that migration barrier as E. The prefactor is assumed, and entropies and correlation are left out, so it may be off by a few powers of ten. It's for a defect that is already there.", "at_100_C": {"easiest direction": {"r²SCAN": -28.7, "PBEsol": -27.5, "RPBE": -23.4, "spread": 5.3}}, "at_400_C": {"easiest direction": {"r²SCAN": -9.9, "PBEsol": -9.2, "RPBE": -7.0, "spread": 2.9}}}}, "structures": {"of": "Si in place of Rh, with one Rh vacancy, at the boundary, relaxed in r²SCAN", "cell_A": [[8.4246, 5.159, 0.0], [-8.4246, 5.159, 0.0], [0.0, 0.0, 29.5467]], "boundary_at_z_A": 14.77, "symbols": "Al Al Al Al Al Al Al Al Al Al Al Al Rh Rh Rh Rh Rh Rh Rh Rh Rh Rh Rh Rh Al Al Al Al Al Al Al Al Al Al Al Al Al Al Al Al Al Al Al Al Al Al Al Al Al Al Al Al Al Al Al Al Al Al Al Al Al Al Al Al Al Al Al Al Al Al Al Al Al Al Al Al Al Al Al Al Al Al Al Al Al Al Al Al Al Al Al Al Al Al Al Al Al Al Al Al Al Al Al Al Al Al Al Al Rh Rh Rh Rh Rh Rh Rh Rh Rh Rh Rh Rh Rh Rh Rh Rh Rh Rh Rh Rh Rh Rh Rh Rh Rh Rh Rh Rh Rh Rh Rh Rh Rh Rh Rh Rh Rh Rh Rh Rh Rh Rh Rh Rh Rh Rh Rh Rh Rh Rh Rh Rh Rh Rh Rh Rh Rh Rh Rh Rh Rh Rh Rh Rh Rh Rh Rh Rh Rh Rh Rh Rh Rh Rh Rh Rh Rh Rh Rh Rh Rh Rh Si", "lowest_form_A": [[-2.11, 5.2, 0.0], [-4.21, 6.93, 1.34], [-4.21, 6.93, 28.21], [2.11, 0.04, 0.0], [0.0, 1.77, 1.34], [0.0, 1.77, 28.21], [2.11, 5.2, 0.0], [0.0, 6.93, 1.34], [0.0, 6.93, 28.21], [6.32, 5.2, 0.0], [4.21, 6.93, 1.34], [4.21, 6.93, 28.21], [-2.11, 7.79, 0.0], [-4.21, 9.49, 1.37], [-4.21, 9.49, 28.17], [2.11, 2.63, 0.0], [0.0, 4.33, 1.37], [0.0, 4.33, 28.17], [2.11, 7.79, 0.0], [0.0, 9.49, 1.37], [0.0, 9.49, 28.17], [6.32, 7.79, 0.0], [4.21, 9.49, 1.37], [4.21, 9.49, 28.17], [-2.1, 8.61, 2.48], [-4.21, 5.16, 3.74], [-2.1, 6.87, 4.95], [-4.21, 8.58, 6.18], [-2.1, 5.13, 7.4], [-4.21, 6.84, 8.62], [-2.11, 8.56, 9.86], [-4.2, 10.29, 10.98], [-2.13, 6.79, 12.32], [-4.2, 11.04, 13.57], [-1.96, 10.28, 14.84], [-4.2, 8.6, 16.05], [-2.13, 6.9, 17.23], [-4.21, 10.35, 18.47], [-2.1, 8.63, 19.71], [-4.21, 6.91, 20.93], [-2.1, 5.19, 22.15], [-4.21, 8.63, 23.36], [-2.1, 6.9, 24.59], [-4.21, 5.19, 25.81], [-2.11, 8.62, 27.06], [2.11, 3.45, 2.48], [0.0, 0.0, 3.73], [2.11, 1.71, 4.95], [0.0, 3.42, 6.18], [2.12, -0.03, 7.4], [0.02, 1.68, 8.61], [2.13, 3.4, 9.86], [0.04, 5.09, 11.06], [2.14, 1.63, 12.32], [0.04, 3.37, 13.41], [1.97, 5.13, 14.84], [-0.01, 3.44, 16.11], [2.15, 1.74, 17.23], [0.0, 5.19, 18.49], [2.11, 3.47, 19.71], [0.01, 1.74, 20.94], [2.11, 0.03, 22.15], [0.0, 3.47, 23.36], [2.11, 1.74, 24.59], [0.0, 0.03, 25.82], [2.11, 3.47, 27.06], [2.11, 8.61, 2.49], [0.0, 5.16, 3.73], [2.11, 6.87, 4.95], [0.0, 8.58, 6.18], [2.11, 5.13, 7.4], [-0.0, 6.84, 8.61], [2.11, 8.56, 9.84], [-0.02, 10.25, 11.06], [2.06, 6.86, 12.27], [-0.02, 8.53, 13.41], [2.11, 10.3, 14.74], [0.02, 8.6, 16.11], [2.12, 6.9, 17.23], [0.01, 10.34, 18.49], [2.11, 8.63, 19.7], [0.0, 6.9, 20.94], [2.11, 5.19, 22.15], [0.0, 8.63, 23.36], [2.11, 6.9, 24.59], [0.0, 5.19, 25.82], [2.11, 8.62, 27.06], [6.32, 8.61, 2.49], [4.21, 5.17, 3.73], [6.32, 6.87, 4.95], [4.22, 8.59, 6.19], [6.32, 5.13, 7.4], [4.22, 6.85, 8.62], [6.33, 8.56, 9.85], [4.22, 10.3, 11.13], [6.38, 6.86, 12.27], [4.22, 8.72, 13.43], [6.34, 10.3, 14.74], [4.22, 8.58, 16.09], [6.32, 6.9, 17.23], [4.22, 10.36, 18.45], [6.32, 8.63, 19.7], [4.22, 6.91, 20.93], [6.32, 5.19, 22.15], [4.22, 8.63, 23.36], [6.32, 6.9, 24.59], [4.21, 5.19, 25.82], [6.32, 8.62, 27.06], [-2.11, 6.05, 2.52], [-4.21, 7.74, 3.78], [-2.1, 9.45, 4.96], [-4.21, 6.0, 6.19], [-2.1, 7.71, 7.4], [-4.21, 9.42, 8.6], [-2.12, 5.97, 9.84], [-4.2, 7.71, 11.08], [-2.26, 9.44, 12.37], [-2.14, 7.71, 14.74], [-4.2, 5.98, 16.04], [-2.1, 9.47, 17.27], [-4.2, 7.78, 18.52], [-2.11, 6.05, 19.71], [-4.21, 9.49, 20.94], [-2.1, 7.77, 22.15], [-4.21, 6.04, 23.36], [-2.1, 9.49, 24.58], [-4.21, 7.76, 25.77], [-2.1, 6.06, 27.03], [2.11, 0.89, 2.52], [0.0, 2.58, 3.78], [2.11, 4.29, 4.96], [0.0, 0.84, 6.19], [2.11, 2.55, 7.4], [0.01, 4.27, 8.61], [2.13, 0.81, 9.84], [0.05, 2.53, 10.99], [2.27, 4.29, 12.37], [0.01, 0.81, 13.38], [2.17, 2.55, 14.74], [0.04, 0.9, 16.16], [2.12, 4.31, 17.27], [0.01, 2.61, 18.53], [2.12, 0.89, 19.71], [0.0, 4.33, 20.94], [2.11, 2.61, 22.15], [0.0, 0.88, 23.36], [2.11, 4.33, 24.58], [0.0, 2.6, 25.77], [2.11, 0.9, 27.03], [2.11, 6.05, 2.52], [0.0, 7.74, 3.78], [2.11, 9.45, 4.97], [0.0, 6.0, 6.19], [2.11, 7.71, 7.4], [0.0, 9.43, 8.61], [2.12, 5.98, 9.84], [-0.04, 7.69, 10.99], [2.1, 9.4, 12.25], [0.0, 5.97, 13.38], [2.13, 7.72, 14.74], [-0.02, 6.06, 16.16], [2.12, 9.47, 17.27], [0.0, 7.77, 18.53], [2.11, 6.05, 19.71], [0.01, 9.49, 20.94], [2.11, 7.77, 22.15], [0.0, 6.04, 23.36], [2.11, 9.49, 24.58], [0.0, 7.76, 25.77], [2.11, 6.06, 27.03], [6.32, 6.05, 2.52], [4.21, 7.74, 3.78], [6.32, 9.45, 4.97], [4.22, 6.0, 6.19], [6.33, 7.71, 7.41], [4.22, 9.42, 8.63], [6.32, 5.98, 9.84], [4.22, 7.68, 11.09], [6.34, 9.39, 12.25], [6.32, 7.72, 14.74], [4.22, 6.01, 16.04], [6.32, 9.47, 17.27], [4.22, 7.76, 18.51], [6.32, 6.05, 19.71], [4.22, 9.49, 20.92], [6.32, 7.77, 22.15], [4.22, 6.04, 23.36], [6.32, 9.49, 24.58], [4.21, 7.76, 25.77], [6.32, 6.06, 27.03], [-4.2, 8.08, 13.45]], "top_of_the_easiest_route_A": [[-2.11, 5.2, 0.0], [-4.21, 6.93, 1.34], [-4.21, 6.93, 28.21], [2.11, 0.04, 0.0], [0.0, 1.77, 1.34], [0.0, 1.77, 28.21], [2.11, 5.2, 0.0], [0.0, 6.93, 1.34], [0.0, 6.93, 28.21], [6.32, 5.2, 0.0], [4.21, 6.93, 1.34], [4.21, 6.93, 28.21], [-2.11, 7.79, 0.0], [-4.21, 9.49, 1.37], [-4.21, 9.49, 28.17], [2.11, 2.63, 0.0], [0.0, 4.33, 1.37], [0.0, 4.33, 28.17], [2.11, 7.79, 0.0], [0.0, 9.49, 1.37], [0.0, 9.49, 28.17], [6.32, 7.79, 0.0], [4.21, 9.49, 1.37], [4.21, 9.49, 28.17], [-2.1, 8.62, 2.48], [-4.2, 5.17, 3.72], [-2.09, 6.88, 4.94], [-4.2, 8.6, 6.17], [-2.08, 5.15, 7.38], [-4.18, 6.86, 8.6], [-2.08, 8.58, 9.84], [-4.17, 10.26, 11.03], [-2.03, 6.91, 12.4], [-4.2, 8.55, 13.44], [-2.12, 10.22, 14.77], [-4.37, 8.76, 16.19], [-2.12, 6.86, 17.35], [-4.23, 10.34, 18.52], [-2.13, 8.61, 19.73], [-4.23, 6.89, 20.95], [-2.12, 5.17, 22.17], [-4.22, 8.62, 23.38], [-2.12, 6.89, 24.61], [-4.22, 5.18, 25.82], [-2.11, 8.62, 27.07], [2.11, 3.46, 2.48], [0.01, 0.01, 3.72], [2.12, 1.72, 4.94], [0.02, 3.44, 6.17], [2.12, -0.01, 7.38], [0.02, 1.7, 8.59], [2.14, 3.42, 9.84], [0.02, 5.12, 11.04], [2.06, 1.73, 12.28], [0.01, 3.38, 13.41], [2.06, 5.15, 14.78], [-0.0, 3.37, 16.13], [2.15, 1.68, 17.22], [-0.04, 5.16, 18.52], [2.09, 3.44, 19.74], [-0.01, 1.72, 20.95], [2.1, 0.02, 22.16], [-0.01, 3.46, 23.38], [2.1, 1.73, 24.61], [-0.0, 0.02, 25.82], [2.1, 3.46, 27.07], [2.11, 8.62, 2.48], [0.01, 5.17, 3.72], [2.12, 6.88, 4.94], [0.02, 8.6, 6.17], [2.13, 5.15, 7.38], [0.03, 6.86, 8.6], [2.14, 8.58, 9.84], [0.04, 10.29, 11.04], [2.16, 6.84, 12.29], [0.08, 8.55, 13.39], [2.01, 10.29, 14.86], [0.01, 8.55, 16.16], [2.08, 6.88, 17.27], [-0.03, 10.31, 18.52], [2.09, 8.61, 19.74], [-0.02, 6.88, 20.96], [2.1, 5.17, 22.17], [-0.01, 8.62, 23.38], [2.1, 6.9, 24.61], [-0.0, 5.18, 25.82], [2.1, 8.62, 27.07], [6.32, 8.62, 2.48], [4.22, 5.17, 3.72], [6.33, 6.88, 4.94], [4.23, 8.59, 6.15], [6.34, 5.15, 7.38], [4.24, 6.85, 8.59], [6.35, 8.58, 9.81], [4.26, 10.25, 10.9], [6.34, 6.84, 12.28], [4.25, 8.34, 13.47], [6.56, 10.15, 14.75], [4.2, 8.62, 16.14], [6.3, 6.86, 17.28], [4.2, 10.35, 18.43], [6.31, 8.6, 19.72], [4.2, 6.9, 20.96], [6.31, 5.18, 22.17], [4.2, 8.62, 23.38], [6.31, 6.9, 24.61], [4.21, 5.18, 25.82], [6.32, 8.62, 27.07], [-2.1, 6.05, 2.51], [-4.2, 7.74, 3.77], [-2.09, 9.46, 4.95], [-4.2, 6.01, 6.17], [-2.08, 7.73, 7.39], [-4.19, 9.44, 8.6], [-2.07, 6.0, 9.82], [-4.17, 7.63, 11.07], [-2.05, 9.4, 12.26], [-3.29, 6.96, 15.1], [-2.14, 9.4, 17.24], [-4.24, 7.74, 18.54], [-2.14, 6.01, 19.74], [-4.22, 9.49, 20.97], [-2.12, 7.75, 22.16], [-4.22, 6.03, 23.38], [-2.11, 9.48, 24.6], [-4.22, 7.76, 25.77], [-2.11, 6.06, 27.04], [2.11, 0.89, 2.51], [0.01, 2.59, 3.77], [2.12, 4.3, 4.95], [0.02, 0.85, 6.17], [2.13, 2.57, 7.39], [0.03, 4.29, 8.6], [2.14, 0.84, 9.81], [0.01, 2.56, 10.99], [2.15, 4.23, 12.25], [0.0, 0.81, 13.4], [2.06, 2.54, 14.79], [-0.03, 0.82, 16.17], [2.04, 4.29, 17.33], [-0.01, 2.57, 18.56], [2.1, 0.86, 19.72], [-0.02, 4.31, 20.96], [2.1, 2.59, 22.16], [-0.01, 0.87, 23.37], [2.1, 4.32, 24.6], [-0.0, 2.6, 25.77], [2.1, 0.9, 27.04], [2.11, 6.05, 2.51], [0.01, 7.74, 3.77], [2.12, 9.46, 4.95], [0.02, 6.01, 6.17], [2.13, 7.73, 7.38], [0.03, 9.45, 8.6], [2.14, 6.0, 9.82], [0.05, 7.73, 11.0], [2.27, 9.5, 12.33], [0.06, 5.99, 13.35], [2.09, 7.73, 14.79], [-0.05, 6.04, 16.18], [2.1, 9.44, 17.31], [-0.03, 7.74, 18.58], [2.09, 6.03, 19.74], [-0.01, 9.47, 20.96], [2.09, 7.75, 22.17], [-0.01, 6.03, 23.38], [2.1, 9.48, 24.59], [-0.01, 7.76, 25.77], [2.1, 6.06, 27.04], [6.32, 6.05, 2.51], [4.22, 7.74, 3.77], [6.33, 9.46, 4.95], [4.23, 6.01, 6.17], [6.34, 7.73, 7.37], [4.23, 9.43, 8.55], [6.34, 6.0, 9.79], [4.24, 7.71, 10.99], [6.25, 9.46, 12.27], [4.24, 5.9, 13.4], [6.32, 7.66, 14.79], [4.18, 6.06, 16.17], [6.29, 9.45, 17.27], [4.2, 7.77, 18.56], [6.3, 6.02, 19.74], [4.2, 9.47, 20.96], [6.31, 7.75, 22.17], [4.2, 6.04, 23.38], [6.31, 9.48, 24.6], [4.21, 7.76, 25.78], [6.32, 6.06, 27.04], [-4.2, 5.78, 13.36]]}, "notes_on_the_results": {"doubts": ["For Si in place of Rh, with one Rh vacancy, at the boundary: its lowest form has an atom on another element's site, and might come apart. Such forms weren't sought systematically, so other cells may have one that was missed. In r²SCAN, at the relaxations' settings, it lies 0.17 eV under the lowest relaxed form with none, from which its barriers would be that much lower. The relaxed hops of its routes don't pass that form, so its barriers assume equilibrium between the forms, and leaving it may take more.", "For Si in place of Rh, with one Rh vacancy, at the boundary: its route along [1-10] passes a form with an atom on another element's site, and such routes weren't sought systematically.", "For Si in place of Rh, with one Rh vacancy, at the boundary: its route along [11-1] passes a form with an atom on another element's site, and such routes weren't sought systematically."]}, "run_times": ["search for forms and paths on the learned potential PET-MAD, 2 runs (191 atoms): 37 to 4,126 s each on 16 vCPUs (AMD EPYC, AMD EPYC 9755).", "r²SCAN relaxations of forms, paths and saddles in the DFT code, 16 runs (191 atoms): 13 to 197 s each on one H100.", "force constants on the learned potential PET-MAD, from which DFT's optimiser starts, 13 runs (191 atoms): 50 to 370 s each on 8 vCPUs (AMD EPYC, AMD EPYC 9755, Intel Xeon).", "search for forms and paths on the learned potential PET-MAD, 16 runs (127 to 191 atoms): 3 to 732 s each on 8 vCPUs (AMD EPYC, AMD EPYC 9755, Intel Xeon).", "r²SCAN single point, with a search for lower electronic states, in the DFT code, 17 runs (127 to 191 atoms): 31 to 63 s each on one H100.", "PBEsol stresses of the perfect crystal, for its lattice, in the DFT code (2 atoms): 10 s on 16 vCPUs (AMD EPYC).", "PBEsol single point, with a search for lower electronic states, in the DFT code, 7 runs (127 to 191 atoms): 17 to 31 s each on one H100.", "RPBE stresses of the perfect crystal, for its lattice, in the DFT code (2 atoms): 8 s on 16 vCPUs (AMD EPYC).", "RPBE single point, with a search for lower electronic states, in the DFT code, 7 runs (127 to 191 atoms): 18 to 28 s each on one H100.", "r²SCAN single point, with a search for lower electronic states, in the DFT code, 2 runs (128 to 192 atoms): 207 to 923 s each on 16 vCPUs (AMD EPYC).", "PBEsol single point, with a search for lower electronic states, in the DFT code, 2 runs (128 to 192 atoms): 87 to 437 s each on 16 vCPUs (AMD EPYC).", "RPBE single point, with a search for lower electronic states, in the DFT code, 2 runs (128 to 192 atoms): 80 to 378 s each on 16 vCPUs (AMD EPYC).", "r²SCAN relaxations of forms, paths and saddles in the DFT code, 5 runs (127 atoms): 200 to 1,074 s each on 8 vCPUs (AMD EPYC, AMD EPYC 9755)."]}